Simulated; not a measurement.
{"property": "how strain changes a point defect's energies", "host": "orthorhombic Si2N2O", "formula": "Si2N2O", "defect": "B on a site of Si paired with an interstitial H", "symbol": "B_Si–H_i", "method": "Plane-wave PAW DFT, in a supercell of 160 sites with one k-point away from Γ, Gaussian smearing of 0.01 eV and no symmetry, at 0 K and without vibrations, dispersion or spin–orbit coupling. Each charge starts from its own lowest site, structure and spin, which a search of many sites, rebonded shapes and random moves had found in r²SCAN and HSE06, without strain and with an older build. HSE06 relaxed the atoms to 0.005 eV/Å without strain, and to 0.01 at each strain of the series. DD-r²SCAN, r²SCAN and HSEsol each moved the atoms again, without strain. Each method has its own lattice and elastic constants, and its cutoff's middle is 510 eV in HSE06, 570 eV in DD-r²SCAN, 570 eV in r²SCAN and 570 eV in HSEsol. DD-r²SCAN is a dielectric-dependent global hybrid on r²SCAN, whose 31.1% of exact exchange is the inverse of r²SCAN's optical permittivity. Each relaxed cell was searched for lower electronic states, with an open shell's net spin held. A strained one starts from the unstrained structure and magnetic order, so another form may come lower under strain. Dipoles come from the stress less the perfect supercell's, averaged over the defect's own symmetry. Charged formation energies have Kumagai and Oba's correction, with r²SCAN's static permittivity and its slope in the strain. Their dipoles take the band edge's own slope, in place of the program's estimated offset.", "known_error": "Against measurements, and as a share of their mean size, HSE06 missed the volumes of 12 dopants in Si, Ge, GaAs and diamond by 20% on average, the pressure shifts of 16 levels in Si, Ge, GaAs and InP by 19%, and the traceless dipoles of 6 defects in Si and diamond by 26%, with every clear sign right. Most of those levels' shifts are largely the band's own. No other host was checked, and so no oxide or nitride.", "definitions": "Strain and stress are positive in tension. The conventional cell's a lies along x and its b in the plane of x and y, and tensors are listed as xx, yy, zz, yz, xz and xy. The elastic dipole is minus the formation energy's slope in the strain, with the atoms' chemical potentials fixed. The relaxation volume is that energy's slope in the pressure, where 1 Å³ is 6.24 meV/GPa. It's the crystal's change of volume at a fixed number of sites. An atom's listed neighbours are only its nearest, and may leave out bonds that are over about a tenth longer. A charged defect's values depend on where its electrons go, and have the Fermi level tied to the valence band's top unless they name the conduction band. Where a strain splits either edge, dipoles and slopes take its mean, while the series takes the highest valence state and the lowest conduction one. Under biaxial strain the crystal is a film on the named plane with a free face, and under uniaxial stress a bar along the named direction with free sides, both by linear elasticity. The values hold only for the printed form and its copies under the host's symmetry. Any form on an unlike site or along an unlike bond wasn't strained, though it can lie close in energy and have slopes of the other sign.", "notes": ["By the search it can also take the charge -2, at which it wasn't strained.", "All the methods share a supercell and k-point that needn't have the host's symmetry. Where an unpaired electron has nearly equal orbitals to choose from, that can pick one or turn the dipole.", "r²SCAN has no value for the charge +1, since its spin was shared out differently."], "host_crystal": {"space_group": "Cmc2_1", "a_b_c_Å": {"HSE06": [8.887, 5.506, 4.857], "DD-r²SCAN": [8.832, 5.474, 4.829], "r²SCAN": [8.885, 5.501, 4.856], "HSEsol": [8.856, 5.485, 4.836]}, "volume_per_atom_Å3": {"HSE06": 11.88, "DD-r²SCAN": 11.67, "r²SCAN": 11.87, "HSEsol": 11.75}, "bulk_modulus_GPa": {"HSE06": 143, "DD-r²SCAN": 147, "r²SCAN": 134, "HSEsol": 139}, "elastic_constants_in_HSE06_GPa": {"C11": 337, "C12": 91, "C13": 59, "C22": 260, "C23": 39, "C33": 337, "C44": 143, "C55": 64, "C66": 80}, "band_gap_eV": {"HSE06": 6.59, "DD-r²SCAN": 8.2, "r²SCAN": 5.63, "HSEsol": 6.57}, "gap_under_pressure_meV_per_GPa": {"HSE06": 57.8, "DD-r²SCAN": 63.2, "r²SCAN": 66.4, "HSEsol": 59.0}, "dipole_to_add_per_unit_charge_for_the_conduction_band_in_HSE06_eV": [11.1, 5.8, 9.1, 0.0, 0.0, 0.0]}, "states": [{"charge": 1, "net_spin_μB": 1, "structure_in_HSE06": {"point_group_within_0.04_Å": "1", "in_words": "One B has 1 O at 1.42 Å and 3 N at 1.52 to 1.70 Å, and lies on a site of Si, which in the perfect crystal has 4 neighbours at a mean 1.70 Å. One H lies between the sites, with 1 N at 1.03 Å. The largest moments, in μB, are 0.66 on N.", "nearest_atoms_Å": ["B -0.32 -0.23 -0.96", "H 0.31 0.23 0.95", "N -0.58 -0.22 0.73", "O 1.05 0.10 -1.13", "N -0.80 -1.53 -1.60", "N -1.16 1.02 -1.62"]}, "Bader_charges_and_volumes_in_HSE06": "B +2.32 e and 1.6 Å³; H +0.42 e and 3.6 Å³; the perfect host's N -2.39 e and 17.4 Å³; the perfect host's O -1.69 e and 17.7 Å³; the perfect host's Si +3.24 e and 3.0 Å³", "elastic_dipole_eV": {"HSE06": [-13.7, -11.0, -8.1, 0.5, -0.4, 1.6], "DD-r²SCAN": [-14.4, -10.8, -8.4, 0.4, -0.6, 1.8], "HSEsol": [-14.1, -11.5, -8.4, 0.6, -0.4, 1.6]}, "relaxation_volume_Å3": {"HSE06": -12.0, "DD-r²SCAN": -12.0, "HSEsol": -12.8}, "relaxation_volume_with_the_Fermi_level_at_the_conduction_band_Å3": {"HSE06": -2.7, "DD-r²SCAN": -1.8, "HSEsol": -3.4}, "slopes_of_the_formation_energy": {"meV_per_%_of_biaxial_strain": {"(0 0 1)": {"HSE06": 223, "DD-r²SCAN": 230, "HSEsol": 232}}, "meV_per_%_of_strain_under_uniaxial_stress": {"[1 0 0]": {"HSE06": 90, "DD-r²SCAN": 98, "HSEsol": 93}}}}, {"charge": 0, "net_spin_μB": 0, "structure_in_HSE06": {"point_group_within_0.1_Å": "1", "in_words": "One H lies between the sites, with 1 O at 0.96 Å. One B has 3 N at 1.48 to 1.49 Å, and lies 0.61 Å from a site of Si, which in the perfect crystal has 4 neighbours at a mean 1.70 Å.", "nearest_atoms_Å": ["H -1.05 0.72 -0.27", "B 1.06 -0.70 0.26", "O -1.24 -0.21 -0.12", "N 1.42 0.54 -0.47", "N 0.99 -0.76 1.73", "N 0.98 -1.99 -0.48"]}, "Bader_charges_and_volumes_in_HSE06": "H +0.61 e and 3.2 Å³; B +2.30 e and 1.9 Å³", "elastic_dipole_eV": {"HSE06": [5.4, -3.6, -7.3, -0.1, 0.4, -2.3], "DD-r²SCAN": [5.4, -3.7, -7.6, -0.1, 0.5, -2.3], "r²SCAN": [5.3, -3.4, -7.2, -0.1, 0.5, -2.3], "HSEsol": [4.6, -3.6, -7.2, 0.0, 0.4, -2.1]}, "relaxation_volume_Å3": {"HSE06": -2.8, "DD-r²SCAN": -2.9, "r²SCAN": -2.8, "HSEsol": -3.1}, "slopes_of_the_formation_energy": {"meV_per_%_of_biaxial_strain": {"(0 0 1)": {"HSE06": -39, "DD-r²SCAN": -38, "r²SCAN": -36, "HSEsol": -30}}, "meV_per_%_of_strain_under_uniaxial_stress": {"[1 0 0]": {"HSE06": -76, "DD-r²SCAN": -76, "r²SCAN": -73, "HSEsol": -67}}}}], "levels": [{"transition": "(+1/0)", "above_the_valence_band_eV": {"HSE06": 0.12, "DD-r²SCAN": 1.05, "HSEsol": 0.16}, "growth_of_its_distance_from_the_valence_band_meV_per_GPa": {"HSE06": 57, "DD-r²SCAN": 57, "HSEsol": 61}, "growth_of_its_distance_from_the_conduction_band_meV_per_GPa": {"HSE06": 1, "DD-r²SCAN": 7, "HSEsol": -2}}], "agreement_of_the_methods": "Each of the defect's volumes and slopes has 3 to 4 methods. Of the 9 that aren't close to zero, they differ on the sign of 1 (the shift of (+1/0) from the conduction band), and their range is a median 9% of the largest size. They agree on the order of the charges' volumes.", "series_in_HSE06": {"hydrostatic_pressure": {"volume_change_%": [-1.5, 0.0, 1.5], "pressure_GPa": [2.08, 0.0, -2.21], "band_gap_eV": [6.716, 6.587, 6.467], "charge_+1": {"change_in_formation_energy_meV": [-163, 0, 155], "the_same_at_the_conduction_band_meV": [-34, 0, 35], "mean_distance_from_B_to_its_1_nearest_O_Å": [1.422, 1.424, 1.427], "mean_distance_from_H_to_its_1_nearest_N_Å": [1.029, 1.028, 1.028]}, "charge_0": {"change_in_formation_energy_meV": [-38, 0, 37], "mean_distance_from_H_to_its_1_nearest_O_Å": [0.958, 0.957, 0.957], "mean_distance_from_B_to_its_3_nearest_N_Å": [1.478, 1.482, 1.487]}, "(+1/0)_above_the_valence_band_eV": [0.24, -0.003], "notes": ["At +1.5%, (+1/0) lies in the valence band, so the charge +1 isn't stable in the gap there, though the supercell holds it."]}, "biaxial_strain_on_(0 0 1)": {"strain_%": [-2.0, -1.0, 0.0, 1.0, 2.0], "stress_GPa": [-6.86, -3.59, 0.0, 3.87, 7.85], "volume_change_per_unit_strain": 1.71, "band_gap_eV": [6.892, 6.735, 6.587, 6.447, 6.306], "rise_of_the_valence_top_beyond_its_mean_slope_meV": [-27, -7, 0, -6, -22], "charge_+1": {"change_in_formation_energy_meV": [-473, -231, 0, 210, 396], "the_same_at_the_conduction_band_meV": [-169, -83, 0, 70, 115], "mean_distance_from_B_to_its_1_nearest_O_Å": [1.411, 1.417, 1.424, 1.432, 1.439], "mean_distance_from_H_to_its_1_nearest_N_Å": [1.028, 1.028, 1.028, 1.028, 1.029]}, "charge_0": {"change_in_formation_energy_meV": [48, 32, 0, -47, -110], "mean_distance_from_H_to_its_1_nearest_O_Å": [0.958, 0.958, 0.957, 0.957, 0.957], "mean_distance_from_B_to_its_3_nearest_N_Å": [1.483, 1.482, 1.482, 1.485, 1.489]}, "notes": ["At +1% and +2%, (+1/0) lies in the valence band, so the charge +1 isn't stable in the gap there, though the supercell holds it."]}, "uniaxial_stress_along_[1 0 0]": {"strain_%": [-1.0, 0.0, 1.0], "stress_GPa": [-2.97, 0.0, 3.0], "volume_change_per_unit_strain": 0.53, "band_gap_eV": [6.659, 6.587, 6.501], "charge_+1": {"change_in_formation_energy_meV": [-92, 0, 87], "the_same_at_the_conduction_band_meV": [-20, 0, 1], "mean_distance_from_B_to_its_1_nearest_O_Å": [1.42, 1.424, 1.429], "mean_distance_from_H_to_its_1_nearest_N_Å": [1.028, 1.028, 1.028]}, "charge_0": {"change_in_formation_energy_meV": [71, 0, -81], "mean_distance_from_H_to_its_1_nearest_O_Å": [0.957, 0.957, 0.957], "mean_distance_from_B_to_its_3_nearest_N_Å": [1.485, 1.482, 1.48]}, "notes": ["At +1%, (+1/0) lies in the valence band, so the charge +1 isn't stable in the gap there, though the supercell holds it."]}}, "run_times": ["HSE06 relaxation and search for lower states of the perfect supercell, in the DFT code (160 atoms): 24 s on one H200.", "HSE06 relaxation and search for lower states, in the DFT code, 2 runs (161 atoms): 32 s each on one H100.", "HSE06 relaxations and searches for lower states under strain of the perfect supercell, in the DFT code, 3 runs (160 atoms): 44 to 80 s each on one H200.", "HSE06 relaxations and searches for lower states under strain, in the DFT code, 2 runs (161 atoms): 162 to 207 s each on one H100.", "DD-r²SCAN relaxation and search for lower states of the perfect supercell, in the DFT code (160 atoms): 47 s on one H200.", "DD-r²SCAN relaxation and search for lower states, in the DFT code, 2 runs (161 atoms): 36 to 41 s each on one H100.", "r²SCAN relaxation and search for lower states of the perfect supercell, in the DFT code (160 atoms): 101 s on 8 vCPUs (AMD EPYC).", "r²SCAN relaxation and search for lower states, in the DFT code, 2 runs (161 atoms): 593 to 856 s each on 8 vCPUs (Intel Xeon).", "HSEsol relaxation and search for lower states of the perfect supercell, in the DFT code (160 atoms): 34 s on one H200.", "HSEsol relaxation and search for lower states, in the DFT code, 2 runs (161 atoms): 40 to 53 s each on one H100."]}